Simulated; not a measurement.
{"series": "Adsorption of SiCl4 on monoclinic HfO₂(-111)", "what_changes": "how the surface is ended", "about": "These values are gathered from the members' own records, and the series may have further members that aren't given here. A pair of members is compared in the methods that have both. The methods disagree on it if two put it in opposite orders, each by more than any stated margin, and it's otherwise too close to tell if one is within that margin. Signs are counted likewise. A percentage is null where the mean size is within the margin. Agreement between methods doesn't show that they're right.", "quantities": [{"quantity": "adsorption energy, in eV", "methods_and_checks": ["Plane-wave PAW DFT, with one adsorbate in a periodic slab's cell. A learned potential proposed the poses, r²SCAN+rVV10 relaxed the best, and the other functionals took its lowest structure, which they relaxed again on metals and left as it was elsewhere, so another form may be lower in them. Each value is for the lowest structure found in which the adsorbate stays whole, counted from the clean slab and the free adsorbate, and is negative for binding. A member that reacted in every start, or in effect in its lowest structure, is missing. Reactions weren't searched for and no barrier was calculated, so a member with no remark on a lower product may be only metastable too. Members can also differ in their cell, as each one's coverage shows, and unlike surfaces in their slab's thickness and in how fully they're ended."], "members": [{"member": "bare monoclinic HfO₂(-111)", "note": "0.8 per nm²; Cl bonded to the surface's Hf at 2.66 Å; the search also met a lower product of a reaction, at -2.96 eV in r²SCAN+rVV10; its class is unchecked against measurements", "r²SCAN+rVV10": -1.8, "rev-vdW-DF2": -1.46, "RPBE-D3": -1.17, "HSE06-D3": -2.06, "ωB97M-V": -1.92}, {"member": "chlorinated monoclinic HfO₂(-111), with 2.3 terminal Cl and 6.9 bridging Cl per nm²", "note": "0.8 per nm²; no bond to the surface; its class is unchecked against measurements", "r²SCAN+rVV10": -0.36, "rev-vdW-DF2": -0.33, "RPBE-D3": -0.35, "HSE06-D3": -0.52, "ωB97M-V": -0.43}, {"member": "fluorinated monoclinic HfO₂(-111), with 18.3 F per nm²", "note": "0.8 per nm²; no bond to the surface; counted from a metastable form of the clean slab; its class is unchecked against measurements", "r²SCAN+rVV10": -0.46, "rev-vdW-DF2": -0.35, "RPBE-D3": -0.37, "HSE06-D3": -0.58, "ωB97M-V": -0.5}, {"member": "hydroxylated monoclinic HfO₂(-111), with 2.3 terminal OH and 2.3 bridging OH per nm²", "note": "0.8 per nm²; Cl bonded to the surface's Hf at 2.58 Å, hydrogen-bonded; the search also met a lower product of a reaction, at -2.70 eV in r²SCAN+rVV10; its class is unchecked against measurements; its own record has a doubt", "r²SCAN+rVV10": -1.46, "rev-vdW-DF2": -1.08, "RPBE-D3": -0.7, "HSE06-D3": -1.72, "ωB97M-V": -1.51}, {"member": "hydroxylated monoclinic HfO₂(-111), with 2.3 terminal OH, 2.3 bridging OH and 2.3 H₂O per nm²", "note": "0.8 per nm²; Cl bonded to the surface's Hf at 2.62 Å, hydrogen-bonded, with 1 O–H bond of the slab opened; the search also met a lower product of a reaction, at -2.53 eV in r²SCAN+rVV10; its class is unchecked against measurements", "r²SCAN+rVV10": -1.47, "rev-vdW-DF2": -1.04, "RPBE-D3": -0.71, "HSE06-D3": -1.62, "ωB97M-V": -1.6}], "agreement": {"margin": 0.05, "all methods": {"on_each_member's_sign": {"agree": 5, "disagree": 0}, "on_each_pair's_order": {"agree": 8, "disagree": 1, "too_close_to_tell": 1}}, "rev-vdW-DF2 against r²SCAN+rVV10": {"on_each_member's_sign": {"agree": 5, "disagree": 0}, "on_each_pair's_order": {"agree": 8, "disagree": 0, "too_close_to_tell": 2}, "mean_difference": 0.258, "mean_absolute_difference_as_percent_of_the_mean_size": 23.2, "mean_absolute_difference_in_changes_between_members_as_percent_of_their_mean_size": 27.5}, "RPBE-D3 against r²SCAN+rVV10": {"on_each_member's_sign": {"agree": 5, "disagree": 0}, "on_each_pair's_order": {"agree": 8, "disagree": 0, "too_close_to_tell": 2}, "mean_difference": 0.45, "mean_absolute_difference_as_percent_of_the_mean_size": 40.5, "mean_absolute_difference_in_changes_between_members_as_percent_of_their_mean_size": 55.8}, "HSE06-D3 against r²SCAN+rVV10": {"on_each_member's_sign": {"agree": 5, "disagree": 0}, "on_each_pair's_order": {"agree": 9, "disagree": 0, "too_close_to_tell": 1}, "mean_difference": -0.19, "mean_absolute_difference_as_percent_of_the_mean_size": 17.1, "mean_absolute_difference_in_changes_between_members_as_percent_of_their_mean_size": 10.0}, "ωB97M-V against r²SCAN+rVV10": {"on_each_member's_sign": {"agree": 5, "disagree": 0}, "on_each_pair's_order": {"agree": 9, "disagree": 0, "too_close_to_tell": 1}, "mean_difference": -0.082, "mean_absolute_difference_as_percent_of_the_mean_size": 7.4, "mean_absolute_difference_in_changes_between_members_as_percent_of_their_mean_size": 6.4}}}]}